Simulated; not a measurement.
{"material": "Fm-3m PbSe(110) on Fd-3m La₂Zr₂O₇(110)", "family": "junctions of semiconductors and insulators", "design": {"substrate": "La2Zr2O7", "film": "PbSe", "fit": 1}, "method": "One abrupt interface between two stoichiometric slabs in vacuum, at 0 K, with the film strained to the substrate. Indices are on the axes of each space group's standard setting. Each crystal was relaxed beforehand in r²SCAN+rVV10 in VASP. The learned potential PET-MAD ranked its faces and endings, and with D3 chose the arrangement, and but for magnetic metals and some other magnets set the film's thinning and inner displacements and each slab's far face, which DFT holds as they are. r²SCAN+rVV10 in our DFT code (PAW, 480 eV, dipole correction) relaxed up to 6 Å on each side of the interface, and the same atoms of each slab alone, for up to three pairs of endings. The values are those of the pair with the highest work of separation less the cost of its two cuts, which is the potential's less what the bare slabs gain in DFT. Band edges are those of the unstrained bulk crystals in HSE06, plus any spin–orbit shift, lined up by the atoms' potentials in each slab's middle, and followed to the interface along any field there. The spin–orbit shifts of PbSe are HSE06's own, on that build. They're how far the whole zone's edges move, against the mean potential, when the coupling is turned on. The spin–orbit shifts of La₂Zr₂O₇ are from r²SCAN in VASP.", "check_against_measurements": {"summary": "The valence offsets were compared with published measurements on 103 pairs, whatever face was measured, and the conduction offsets on 40, many of them derived from measured gaps. They were 0.91 and 0.93 eV off (root mean square). Half of the valence offsets were within 0.38 eV, but 19 missed by over 1 eV, and the worst by 3.9 eV. Sorted afterwards, those with a face that is said to be made neutral by a partly filled plane, or with a warning of a field, did no better than predicting no change, and those with a gap of over 6 eV were about 1.2 eV off. The work and the dipole are unchecked. About a fifth of the library was added after this comparison: most of its magnets, ordered alloys and semimetals, every crystal of over 24 atoms, and those with Pr, Nd or a noble gas.", "properties": {"valence offset": {"bar": "missed, with a mean error in a change of 0.92 eV, against a bar of 0.35 and 1.76 for predicting no change", "least_change_taken_as_resolved": "0.95 eV"}, "conduction offset": {"bar": "missed, with a mean error in a change of 0.70 eV, against a bar of 0.35 and 1.42 for predicting no change", "least_change_taken_as_resolved": "0.95 eV"}}}, "known_limit": "Our DFT code often warns that a k-mesh, which is shifted off Γ, lacks the crystal's symmetry. For 107 bulk crystals with that warning, the HSE06 gaps were within 0.1 eV of VASP's. Its effect on the slabs is untested.", "warnings": ["Nothing tests how far the two crystals would react in time, or whether this interface could be grown. Other faces, endings or oxygen contents can give very different values."], "caution": "Some of these results are doubtful; see the notes after them.", "substrate": {"formula": "La2Zr2O7", "space_group": "Fd-3m", "lattice_lengths_A": [10.784, 10.784, 10.784], "face": "(110)", "cells_in_the_ending": 1, "outer_planes_before_relaxing": "O₂, LaZr at 0.3 Å, O₂ at 0.7 Å, La₂Zr₂O₆ at 2.2 Å (the cut goes through a plane of O₄, and leaves it partly filled, with O₂)", "on_the_relaxed_bare_face": "each element's outermost atom lies at a depth of 0.0 Å for O, 0.2 Å for La and 0.3 Å for Zr", "hse06_gap_eV": 5.55, "r2scan_rvv10_gap_without_spin_orbit_coupling_eV": 4.49, "spin_orbit_coupling_included": true, "bare_ionisation_energy_eV": 6.64, "bare_electron_affinity_eV": 1.1}, "film": {"formula": "PbSe", "space_group": "Fm-3m", "lattice_lengths_A": [6.145, 6.145, 6.145], "face": "(110)", "cells_in_the_ending": 1, "outer_planes_before_relaxing": "PbSe, PbSe at 2.2 Å", "on_the_relaxed_bare_face": "each element's outermost atom lies at a depth of 0.0 Å for Se and 0.0 Å for Pb", "note": "The lattice lengths are the unstrained crystal's, and the bare levels the strained film's.", "hse06_gap_eV": 0.15, "r2scan_rvv10_gap_without_spin_orbit_coupling_eV": 0.57, "spin_orbit_coupling_included": true, "bare_ionisation_energy_eV": 4.64, "bare_electron_affinity_eV": 4.48}, "fit": "3 cells of PbSe(110) on 1 of La₂Zr₂O₇(110), with [1-1-2] along [1-10], in 82.2 Å² and 176 atoms; the film is strained by +1.3% and +1.3% in the plane and −1.1% along its normal", "values": {"valence_offset_eV": 2.62, "conduction_offset_eV": -2.78, "work_of_separation_J_per_m2": 0.45, "shortest_distance_across_A": 2.29, "interface_dipole_eV": 0.61, "alignment": "straddling (type I), with the lower conduction edge in PbSe and the higher valence edge in PbSe"}, "standard_errors": {}, "definitions": {"valence_offset_eV": "The film's valence edge less the substrate's.", "conduction_offset_eV": "The film's conduction edge less the substrate's.", "work_of_separation_J_per_m2": "The energy to part the interface into two relaxed slabs, with the film still strained.", "shortest_distance_across_A": "The shortest distance between an atom of the substrate and one of the film.", "interface_dipole_eV": "How far joining raises the film's levels against the substrate's, from where a common vacuum level puts them."}, "search": ["the learned potential PET-MAD, with D3's dispersion, relaxed 32 placings, and has a work of separation of 0.44 J/m² for this one", "La₂Zr₂O₇ ends, before relaxing and in one cell of its face, in O₂, LaZr at 0.3 Å, O₂ at 0.7 Å, La₂Zr₂O₆ at 2.2 Å (the cut goes through a plane of O₄, and leaves it partly filled, with O₂)", "PbSe ends, before relaxing and in one cell of its face, in PbSe, PbSe at 2.2 Å"], "other_endings": [], "bonding": "shortest distance across 2.29 Å (Pb–O, the film's atom first); contacts within 1.17 times their covalent radii and 0.7 Å of both atoms' shortest: Pb–O 1.2 per nm² at 2.29 Å, Se–Zr 1.2 per nm² at 2.97 Å, Pb–Zr 1.2 per nm² at 3.41 Å, Se–La 2.4 per nm² at 3.46–3.61 Å", "structure": {"cell_A": [[7.625, 0.0, 0.0], [0.0, 10.784, 0.0], [0.0, 0.0, 56.0]], "symbols": "O O La Zr O O La La Zr Zr O O O O O O O O O O La La Zr Zr O O O O La La Zr Zr O O O O O O O O O O La La Zr Zr O O O O La La Zr Zr O O O O O O O O O O La La Zr Zr O O O O La La Zr Zr O O O O O O O O O O La La Zr Zr O O O O La La Zr Zr O O O O O O O O La Zr O O Pb Se Pb Se Pb Se Pb Se Pb Se Pb Se Pb Se Pb Se Pb Se Pb Se Pb Se Pb Se Pb Se Pb Se Pb Se Pb Se Pb Se Pb Se Pb Se Pb Se Pb Se Pb Se Pb Se Pb Se Pb Se Pb Se Pb Se Pb Se Pb Se Pb Se Pb Se Pb Se Pb Se", "substrate_atoms": 110, "positions_from_the_learned_potential_A": [[5.93, 8.13, 6.52], [1.7, 8.14, 6.51], [3.81, 9.62, 6.74], [7.62, 9.26, 6.84], [1.49, 0.01, 7.07], [6.13, 0.01, 7.06], [1.93, 6.74, 8.52], [5.7, 6.74, 8.51], [1.81, 1.2, 8.68], [5.82, 1.2, 8.68], [3.81, 8.34, 8.55], [0.0, 5.55, 8.67], [0.0, 2.13, 8.61], [3.81, 0.68, 8.39], [0.0, 8.57, 8.67], [3.81, 5.23, 8.6], [1.6, 10.75, 10.2], [2.25, 2.71, 10.06], [5.37, 2.71, 10.05], [6.03, 10.75, 10.21], [7.62, 4.05, 10.36], [3.81, 9.31, 10.59], [7.62, 9.36, 10.58], [3.81, 4.12, 10.36], [6.03, 8.11, 10.84], [5.38, 5.39, 10.87], [2.24, 5.39, 10.87], [1.6, 8.11, 10.85], [5.72, 1.35, 12.4], [1.91, 1.35, 12.4], [5.72, 6.74, 12.4], [1.91, 6.74, 12.4], [0.0, 2.7, 12.4], [3.81, 0.0, 12.4], [3.81, 7.63, 12.4], [0.0, 5.85, 12.4], [3.81, 3.16, 12.4], [0.0, 10.32, 12.4], [5.39, 5.39, 13.98], [6.05, 8.09, 13.98], [1.58, 8.09, 13.98], [2.23, 5.39, 13.98], [3.81, 9.44, 14.31], [0.0, 4.04, 14.31], [3.81, 4.04, 14.31], [0.0, 9.44, 14.31], [2.23, 2.7, 14.64], [1.58, 0.0, 14.64], [6.05, 0.0, 14.64], [5.39, 2.7, 14.64], [1.91, 6.74, 16.22], [5.72, 6.74, 16.22], [1.91, 1.35, 16.22], [5.72, 1.35, 16.22], [3.81, 8.09, 16.22], [0.0, 5.39, 16.22], [0.0, 2.23, 16.22], [3.81, 0.46, 16.22], [0.0, 8.55, 16.22], [3.81, 4.93, 16.22], [1.58, 0.0, 17.8], [2.23, 2.7, 17.8], [5.39, 2.7, 17.8], [6.05, 0.0, 17.8], [0.0, 4.04, 18.12], [3.81, 9.44, 18.12], [0.0, 9.44, 18.12], [3.81, 4.04, 18.12], [6.05, 8.09, 18.45], [5.39, 5.39, 18.45], [2.23, 5.39, 18.45], [1.58, 8.09, 18.45], [5.72, 1.35, 20.03], [1.91, 1.35, 20.03], [5.72, 6.74, 20.03], [1.91, 6.74, 20.03], [0.0, 2.7, 20.03], [3.81, 0.0, 20.03], [3.81, 7.63, 20.03], [0.0, 5.85, 20.03], [3.81, 3.16, 20.03], [0.0, 10.32, 20.03], [5.39, 5.39, 21.57], [6.04, 8.12, 21.56], [1.59, 8.11, 21.6], [2.27, 5.39, 21.54], [3.84, 9.3, 21.85], [7.6, 4.06, 22.07], [3.83, 4.1, 22.06], [7.61, 9.38, 21.89], [2.22, 2.74, 22.34], [1.61, 10.77, 22.24], [6.01, 10.76, 22.26], [5.38, 2.7, 22.38], [1.97, 6.74, 23.8], [5.71, 6.72, 23.92], [1.8, 1.26, 23.73], [5.81, 1.19, 23.8], [3.92, 8.37, 23.89], [0.01, 5.54, 23.75], [7.61, 2.16, 23.87], [3.79, 0.84, 24.15], [7.52, 8.56, 23.78], [3.84, 5.21, 23.83], [1.45, 10.77, 25.29], [6.17, 10.72, 25.36], [3.57, 9.76, 25.76], [0.06, 9.21, 25.65], [6.0, 8.05, 26.12], [1.81, 8.1, 25.64], [6.42, 0.16, 49.44], [1.6, 8.96, 49.49], [2.78, 0.04, 47.57], [0.25, 1.83, 47.54], [6.52, 0.09, 45.17], [1.61, 8.95, 45.18], [2.8, 0.02, 43.11], [0.26, 1.82, 43.11], [6.62, 0.02, 40.96], [1.53, 9.01, 40.96], [2.8, 0.02, 38.81], [0.26, 1.82, 38.81], [6.62, 0.02, 36.66], [1.53, 9.01, 36.66], [2.8, 0.02, 34.51], [0.26, 1.82, 34.51], [6.68, 10.77, 32.48], [1.48, 9.02, 32.43], [2.82, 0.07, 30.18], [0.32, 1.95, 30.19], [6.57, 0.22, 28.34], [1.34, 9.22, 28.32], [1.33, 3.76, 49.44], [4.14, 1.77, 49.49], [5.32, 3.63, 47.57], [2.79, 5.42, 47.54], [1.44, 3.69, 45.17], [4.16, 1.76, 45.18], [5.35, 3.61, 43.11], [2.8, 5.41, 43.11], [1.53, 3.61, 40.96], [4.07, 1.82, 40.96], [5.35, 3.61, 38.81], [2.8, 5.41, 38.81], [1.53, 3.61, 36.66], [4.07, 1.82, 36.66], [5.35, 3.61, 34.51], [2.8, 5.41, 34.51], [1.64, 3.64, 32.4], [4.05, 1.87, 32.45], [5.35, 3.68, 30.11], [2.8, 5.32, 30.09], [1.72, 3.52, 28.16], [3.96, 1.7, 28.0], [3.88, 7.35, 49.44], [6.68, 5.36, 49.49], [0.24, 7.23, 47.57], [5.33, 9.02, 47.54], [3.98, 7.28, 45.17], [6.7, 5.35, 45.18], [0.26, 7.21, 43.11], [5.35, 9.01, 43.11], [4.07, 7.21, 40.96], [6.62, 5.41, 40.96], [0.26, 7.21, 38.81], [5.35, 9.01, 38.81], [4.07, 7.21, 36.66], [6.62, 5.41, 36.66], [0.26, 7.21, 34.51], [5.35, 9.01, 34.51], [4.12, 7.18, 32.39], [6.52, 5.43, 32.38], [0.33, 7.17, 30.12], [5.35, 8.99, 30.06], [4.74, 7.13, 27.82], [6.7, 5.3, 28.09]], "relaxed_positions_A": [[5.93, 8.13, 6.52], [1.7, 8.14, 6.51], [3.81, 9.62, 6.74], [7.62, 9.26, 6.84], [1.49, 0.01, 7.07], [6.13, 0.01, 7.06], [1.93, 6.74, 8.52], [5.7, 6.74, 8.51], [1.81, 1.2, 8.68], [5.82, 1.2, 8.68], [3.81, 8.34, 8.55], [0.0, 5.55, 8.67], [0.0, 2.13, 8.61], [3.81, 0.68, 8.39], [0.0, 8.57, 8.67], [3.81, 5.23, 8.6], [1.6, 10.75, 10.2], [2.25, 2.71, 10.06], [5.37, 2.71, 10.05], [6.03, 10.75, 10.21], [7.62, 4.05, 10.36], [3.81, 9.31, 10.59], [7.62, 9.36, 10.58], [3.81, 4.12, 10.36], [6.03, 8.11, 10.84], [5.38, 5.39, 10.87], [2.24, 5.39, 10.87], [1.6, 8.11, 10.85], [5.72, 1.35, 12.4], [1.91, 1.35, 12.4], [5.72, 6.74, 12.4], [1.91, 6.74, 12.4], [0.0, 2.7, 12.4], [3.81, 0.0, 12.4], [3.81, 7.63, 12.4], [0.0, 5.85, 12.4], [3.81, 3.16, 12.4], [0.0, 10.32, 12.4], [5.39, 5.39, 13.98], [6.05, 8.09, 13.98], [1.58, 8.09, 13.98], [2.23, 5.39, 13.98], [3.81, 9.44, 14.31], [0.0, 4.04, 14.31], [3.81, 4.04, 14.31], [0.0, 9.44, 14.31], [2.23, 2.7, 14.64], [1.58, 0.0, 14.64], [6.05, 0.0, 14.64], [5.39, 2.7, 14.64], [1.91, 6.74, 16.22], [5.72, 6.74, 16.22], [1.91, 1.35, 16.22], [5.72, 1.35, 16.22], [3.81, 8.09, 16.22], [0.0, 5.39, 16.22], [0.0, 2.23, 16.22], [3.81, 0.46, 16.22], [0.0, 8.55, 16.22], [3.81, 4.93, 16.22], [1.58, 0.0, 17.8], [2.23, 2.7, 17.8], [5.39, 2.7, 17.8], [6.05, 0.0, 17.8], [0.0, 4.04, 18.12], [3.81, 9.44, 18.12], [0.0, 9.44, 18.12], [3.81, 4.04, 18.12], [6.05, 8.09, 18.45], [5.39, 5.39, 18.45], [2.23, 5.39, 18.45], [1.58, 8.09, 18.45], [5.72, 1.35, 20.03], [1.91, 1.35, 20.03], [5.72, 6.74, 20.03], [1.91, 6.74, 20.03], [0.0, 2.7, 20.03], [3.81, 0.0, 20.03], [3.81, 7.63, 20.03], [0.0, 5.85, 20.03], [3.81, 3.16, 20.03], [0.0, 10.32, 20.03], [5.39, 5.4, 21.59], [6.04, 8.11, 21.57], [1.59, 8.1, 21.61], [2.27, 5.39, 21.55], [3.83, 9.32, 21.86], [7.61, 4.05, 22.06], [3.83, 4.09, 22.06], [7.62, 9.37, 21.88], [2.22, 2.72, 22.33], [1.61, 10.76, 22.24], [6.01, 10.75, 22.28], [5.39, 2.7, 22.37], [1.95, 6.72, 23.81], [5.7, 6.71, 23.87], [1.8, 1.26, 23.73], [5.81, 1.21, 23.81], [3.9, 8.34, 23.88], [0.0, 5.53, 23.77], [7.62, 2.16, 23.88], [3.79, 0.78, 24.11], [7.52, 8.54, 23.78], [3.82, 5.17, 23.84], [1.45, 10.75, 25.29], [6.17, 10.74, 25.39], [3.59, 9.73, 25.74], [0.06, 9.19, 25.65], [5.96, 8.07, 26.13], [1.79, 8.08, 25.66], [6.41, 0.2, 49.42], [1.6, 8.99, 49.47], [2.77, 0.07, 47.55], [0.24, 1.86, 47.52], [6.52, 0.13, 45.15], [1.61, 8.98, 45.16], [2.8, 0.05, 43.09], [0.26, 1.85, 43.09], [6.61, 0.05, 40.94], [1.53, 9.04, 40.94], [2.8, 0.05, 38.79], [0.26, 1.85, 38.79], [6.61, 0.05, 36.65], [1.53, 9.04, 36.65], [2.8, 0.05, 34.5], [0.26, 1.85, 34.5], [6.71, 10.79, 32.45], [1.48, 9.04, 32.42], [2.86, 0.08, 30.17], [0.31, 1.98, 30.22], [6.61, 0.27, 28.3], [1.33, 9.28, 28.33], [1.33, 3.79, 49.42], [4.14, 1.8, 49.47], [5.31, 3.67, 47.55], [2.78, 5.46, 47.52], [1.43, 3.72, 45.15], [4.15, 1.79, 45.16], [5.34, 3.65, 43.09], [2.8, 5.45, 43.09], [1.53, 3.65, 40.94], [4.07, 1.85, 40.94], [5.34, 3.65, 38.79], [2.8, 5.45, 38.79], [1.53, 3.65, 36.65], [4.07, 1.85, 36.65], [5.34, 3.65, 34.5], [2.8, 5.45, 34.5], [1.66, 3.67, 32.4], [4.06, 1.89, 32.44], [5.38, 3.68, 30.11], [2.81, 5.36, 30.12], [1.72, 3.55, 28.21], [3.97, 1.74, 28.0], [3.87, 7.39, 49.42], [6.68, 5.4, 49.47], [0.23, 7.26, 47.55], [5.32, 9.05, 47.52], [3.97, 7.32, 45.15], [6.69, 5.39, 45.16], [0.26, 7.24, 43.09], [5.34, 9.04, 43.09], [4.07, 7.24, 40.94], [6.61, 5.45, 40.94], [0.26, 7.24, 38.79], [5.34, 9.04, 38.79], [4.07, 7.24, 36.65], [6.61, 5.45, 36.65], [0.26, 7.24, 34.5], [5.34, 9.04, 34.5], [4.15, 7.21, 32.37], [6.53, 5.46, 32.37], [0.37, 7.2, 30.1], [5.34, 9.02, 30.0], [4.76, 7.1, 27.82], [6.76, 5.3, 28.11]], "largest_force_eV_per_A": 0.023}, "notes_on_the_results": {"warnings": ["La₂Zr₂O₇'s bare levels, and so the dipole, are those of its partly filled plane, and may be far from a real surface's. So may the line-up, where the crystals hardly bond.", "Spin–orbit coupling may close or invert PbSe's gap, so its edges may be out by a few tenths of an eV.", "The comparison with measurements had no search of the whole zone, and took every spin–orbit shift from r²SCAN, so it doesn't test how the edges of PbSe are found here."]}, "run_times": ["structure search with the learned potential PET-MAD and D3 (176 atoms): 428 s on 16 vCPUs (AMD EPYC).", "r²SCAN+rVV10 potentials and edges of a bulk crystal in our DFT code, 2 runs (2 to 22 atoms): 4 to 9 s each on 16 vCPUs (AMD EPYC).", "HSE06 band edges of a bulk crystal in our DFT code (22 atoms): 13 s on 60 vCPUs (AMD EPYC).", "HSE06 band edges of a bulk crystal in our DFT code (2 atoms): 6 s on 16 vCPUs (AMD EPYC).", "r²SCAN+rVV10 relaxation of a slab in our DFT code, 3 runs (66 to 176 atoms): 39 to 1,025 s each on 16 vCPUs (AMD EPYC).", "r²SCAN+rVV10 single point of a slab in our DFT code, 3 runs (66 to 176 atoms): 80 to 428 s each on 16 vCPUs (AMD EPYC, Intel Xeon).", "HSE06 band edges of La₂Zr₂O₇, at listed points and over the zone, in our DFT code (22 atoms): 28 s on 16 vCPUs (AMD EPYC).", "HSE06 band edges of PbSe, at listed points and over the zone, in our DFT code (2 atoms): 9 s on 16 vCPUs (Intel Xeon).", "HSE06 band edges of PbSe over the zone, without and with spin–orbit coupling, each started from r²SCAN, in our DFT code (2 atoms): 41 s on 16 vCPUs (Intel Xeon)."]}